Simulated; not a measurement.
{"series": "Reactions of Mo(MeCp)(CO)(NO) at models of a dielectric's sites", "what_changes": "the site", "about": "These values are gathered from the members' own records, and the series may have further members that aren't given here. A pair of members is compared in the methods that have both. The methods disagree on it if two put it in opposite orders, each by more than any stated margin, and it's otherwise too close to tell if one is within that margin. Signs are counted likewise. A percentage is null where the mean size is within the margin. Agreement between methods doesn't show that they're right.", "quantities": [{"quantity": "the reaction's enthalpy at 298 K, in kJ/mol", "methods_and_checks": ["Single points in def2-TZVPD in PySCF, on ωB97X-D3(BJ) structures (or in a few cases ωB97X-V's) that the learned potential OrbMol-v2 proposed, with harmonic thermal terms. Each is one reaction of free molecules in the gas, which was listed by rule, and the pair may react faster in another way. Against measurements on small molecules, ωB97M-V missed three of our five marks. Its reaction enthalpies are off by 7 kJ/mol on average (8%) in 27 cases with no transition metal, which passed, and by 20 (24%) in 14 with one, which missed. Its 16 rates of abstraction are off threefold on average, which passed. Its 12 other rates are off twentyfold, and their changes between like cases by 106%, which missed. The worst are its only two of transition metals: Ti(NMe2)4 with NH3 is ten million times too slow, for no known reason, and Fe(CO)4 with H2, which changes spin, 20,000 times too fast. Its 20 activation energies are off by 7 kJ/mol (42%), which missed. In that order CCSD(T), which lacks that Ti case, is off by 6%, 16%, elevenfold, eightfold and 21%. Four more cases have no calculated rate. Nearly all the rates are of silanes and germanes, and none is of Mo, W, Ru, Rh or Ir, nor of an exchange between centres, a silylation, an addition to an oxo or a transfer of O. The second reactant is a small molecule that stands for one site of a surface, and its other groups only cap the bonds that would go on into the solid. It's free in the gas, so it lacks the solid's stiffness, crowding and neighbouring sites, and a cap that bends round and binds can set a value or a trend. Each molecule is taken as a monomer, though some dimerise, as many of Al's do. No site's model was checked against a measurement on a surface. So a small difference between two sites may be chance."], "members": [{"member": "a geminal silanol (silica, as Si(OH)2(OSiH3)2), at its H–OSi(OH)(OSiH3)2: Mo(MeCp)(CO)(NO) + Si(OH)2(OSiH3)2 → MoH(OSi(OH)(OSiH3)2)(MeCp)(CO)(NO) (MeCp is methylcyclopentadienyl, C6H7)", "note": "Mo(MeCp)(CO)(NO) is a fragment of the precursor Mo(MeCp)(CO)2(NO), and the cost of making it is left out. Its own record has doubts.", "ωB97M-V": -130.9, "PW6B95-D3(BJ)": -125.3, "PBE0-D3(BJ)": -122.2, "r²SCAN-D4": -136.1}, {"member": "a hydride (silica, as SiH(OSiH3)3), at its H–Si(OSiH3)3: Mo(MeCp)(CO)(NO) + SiH(OSiH3)3 → MoH(Si(OSiH3)3)(MeCp)(CO)(NO) (MeCp is methylcyclopentadienyl, C6H7)", "note": "Mo(MeCp)(CO)(NO) is a fragment of the precursor Mo(MeCp)(CO)2(NO), and the cost of making it is left out. Its own record has doubts.", "ωB97M-V": -169.0, "PW6B95-D3(BJ)": -162.4, "PBE0-D3(BJ)": -174.1, "r²SCAN-D4": -166.9}, {"member": "a lone silanol (silica, as Si(OH)(OSiH3)3), at its H–OSi(OSiH3)3: Mo(MeCp)(CO)(NO) + Si(OH)(OSiH3)3 → MoH(OSi(OSiH3)3)(MeCp)(CO)(NO) (MeCp is methylcyclopentadienyl, C6H7)", "note": "Mo(MeCp)(CO)(NO) is a fragment of the precursor Mo(MeCp)(CO)2(NO), and the cost of making it is left out. Its own record has doubts.", "ωB97M-V": -134.8, "PW6B95-D3(BJ)": -131.7, "PBE0-D3(BJ)": -126.9, "r²SCAN-D4": -140.6}, {"member": "a lone silanol, in its smallest model (silica, as SiH3OH), at its H–OSiH3: Mo(MeCp)(CO)(NO) + SiH3OH → MoH(OSiH3)(MeCp)(CO)(NO) (MeCp is methylcyclopentadienyl, C6H7)", "note": "Mo(MeCp)(CO)(NO) is a fragment of the precursor Mo(MeCp)(CO)2(NO), and the cost of making it is left out. Its own record has doubts.", "ωB97M-V": -111.5, "PW6B95-D3(BJ)": -103.9, "PBE0-D3(BJ)": -104.5, "r²SCAN-D4": -120.9}, {"member": "a methyl (a low-k SiOCH, as Si(CH3)(OSiH3)3), at its Si–CH3: Mo(MeCp)(CO)(NO) + Si(CH3)(OSiH3)3 → Mo(Si(OSiH3)3)(MeCp)(CH3)(CO)(NO) (MeCp is methylcyclopentadienyl, C6H7)", "note": "Mo(MeCp)(CO)(NO) is a fragment of the precursor Mo(MeCp)(CO)2(NO), and the cost of making it is left out. Its own record has doubts.", "ωB97M-V": -68.2, "PW6B95-D3(BJ)": -66.6, "PBE0-D3(BJ)": -73.3, "r²SCAN-D4": -71.7}, {"member": "a pair of neighbouring silanols (silica, as HOSiH2OSiH2OH), at its H–OSiH2OSiH2OH: Mo(MeCp)(CO)(NO) + HOSiH2OSiH2OH → MoH(OSiH2OSiH2OH)(MeCp)(CO)(NO) (MeCp is methylcyclopentadienyl, C6H7)", "note": "Mo(MeCp)(CO)(NO) is a fragment of the precursor Mo(MeCp)(CO)2(NO), and the cost of making it is left out. Its own record has doubts.", "ωB97M-V": -135.3, "PW6B95-D3(BJ)": -127.2, "PBE0-D3(BJ)": -128.2, "r²SCAN-D4": -142.8}, {"member": "a phenolic hydroxyl (an oxidised carbon mask, or a resist, as C6H5OH), at its H–OC6H5: Mo(MeCp)(CO)(NO) + C6H5OH → MoH(OC6H5)(MeCp)(CO)(NO) (MeCp is methylcyclopentadienyl, C6H7)", "note": "Mo(MeCp)(CO)(NO) is a fragment of the precursor Mo(MeCp)(CO)2(NO), and the cost of making it is left out. Its own record has doubts.", "ωB97M-V": -108.4, "PW6B95-D3(BJ)": -102.9, "PBE0-D3(BJ)": -104.4, "r²SCAN-D4": -123.5}, {"member": "a silanol beside a fluoride (silica, as SiF(OH)(OSiH3)2), at its H–OSiF(OSiH3)2: Mo(MeCp)(CO)(NO) + SiF(OH)(OSiH3)2 → MoH(OSiF(OSiH3)2)(MeCp)(CO)(NO) (MeCp is methylcyclopentadienyl, C6H7)", "note": "Mo(MeCp)(CO)(NO) is a fragment of the precursor Mo(MeCp)(CO)2(NO), and the cost of making it is left out. Its own record has doubts.", "ωB97M-V": -133.7, "PW6B95-D3(BJ)": -129.9, "PBE0-D3(BJ)": -125.7, "r²SCAN-D4": -139.4}, {"member": "a silanol beside a methyl (a low-k SiOCH, as Si(OH)(CH3)(OSiH3)2), at its H–OSi(CH3)(OSiH3)2: Mo(MeCp)(CO)(NO) + Si(OH)(CH3)(OSiH3)2 → MoH(OSi(CH3)(OSiH3)2)(MeCp)(CO)(NO) (MeCp is methylcyclopentadienyl, C6H7)", "note": "Mo(MeCp)(CO)(NO) is a fragment of the precursor Mo(MeCp)(CO)2(NO), and the cost of making it is left out. Its own record has doubts.", "ωB97M-V": -129.1, "PW6B95-D3(BJ)": -125.6, "PBE0-D3(BJ)": -121.1, "r²SCAN-D4": -135.4}, {"member": "a silanol on nitride (silicon nitride, as Si(OH)(NH2)3), at its H–OSi(NH2)3: Mo(MeCp)(CO)(NO) + Si(OH)(NH2)3 → MoH(OSi(NH2)3)(MeCp)(CO)(NO) (MeCp is methylcyclopentadienyl, C6H7)", "note": "Mo(MeCp)(CO)(NO) is a fragment of the precursor Mo(MeCp)(CO)2(NO), and the cost of making it is left out. Its own record has doubts.", "ωB97M-V": -111.1, "PW6B95-D3(BJ)": -102.7, "PBE0-D3(BJ)": -103.2, "r²SCAN-D4": -120.2}, {"member": "a silazane ring of two Si (silicon nitride, as cyclo[NHSiH2NHSiH2]), at its H–cyclo[NSiH2NHSiH2]: Mo(MeCp)(CO)(NO) + cyclo[NHSiH2NHSiH2] → MoH(cyclo[NSiH2NHSiH2])(MeCp)(CO)(NO) (MeCp is methylcyclopentadienyl, C6H7)", "note": "Mo(MeCp)(CO)(NO) is a fragment of the precursor Mo(MeCp)(CO)2(NO), and the cost of making it is left out. Its own record has doubts.", "ωB97M-V": -84.4, "PW6B95-D3(BJ)": -79.7, "PBE0-D3(BJ)": -85.6, "r²SCAN-D4": -92.9}, {"member": "an amino group (silicon nitride, as Si(NH2)4), at its H–NHSi(NH2)3: Mo(MeCp)(CO)(NO) + Si(NH2)4 → MoH(NHSi(NH2)3)(MeCp)(CO)(NO) (MeCp is methylcyclopentadienyl, C6H7)", "note": "Mo(MeCp)(CO)(NO) is a fragment of the precursor Mo(MeCp)(CO)2(NO), and the cost of making it is left out. Its own record has doubts.", "ωB97M-V": -68.3, "PW6B95-D3(BJ)": -62.6, "PBE0-D3(BJ)": -67.1, "r²SCAN-D4": -78.2}, {"member": "an amino group on oxide (silicon oxynitride, as Si(NH2)(OSiH3)3), at its H–NHSi(OSiH3)3: Mo(MeCp)(CO)(NO) + Si(NH2)(OSiH3)3 → MoH(NHSi(OSiH3)3)(MeCp)(CO)(NO) (MeCp is methylcyclopentadienyl, C6H7)", "note": "Mo(MeCp)(CO)(NO) is a fragment of the precursor Mo(MeCp)(CO)2(NO), and the cost of making it is left out. Its own record has doubts.", "ωB97M-V": -92.9, "PW6B95-D3(BJ)": -89.6, "PBE0-D3(BJ)": -89.5, "r²SCAN-D4": -98.6}, {"member": "an imide bridge (silicon nitride, as SiH3NHSiH3), at its H–N(SiH3)2: Mo(MeCp)(CO)(NO) + SiH3NHSiH3 → MoH(N(SiH3)2)(MeCp)(CO)(NO) (MeCp is methylcyclopentadienyl, C6H7)", "note": "Mo(MeCp)(CO)(NO) is a fragment of the precursor Mo(MeCp)(CO)2(NO), and the cost of making it is left out. Its own record has doubts.", "ωB97M-V": -90.8, "PW6B95-D3(BJ)": -88.0, "PBE0-D3(BJ)": -90.4, "r²SCAN-D4": -98.8}, {"member": "an oxygen vacancy, which is an Si–Si bond (silica, as Si(OH)3(Si(OH)3)), at its Si–Si(OH)3: Mo(MeCp)(CO)(NO) + Si(OH)3(Si(OH)3) → Mo(Si(OH)3)2(MeCp)(CO)(NO) (MeCp is methylcyclopentadienyl, C6H7)", "note": "Mo(MeCp)(CO)(NO) is a fragment of the precursor Mo(MeCp)(CO)2(NO), and the cost of making it is left out. Its own record has doubts.", "ωB97M-V": -209.5, "PW6B95-D3(BJ)": -198.7, "PBE0-D3(BJ)": -206.6, "r²SCAN-D4": -203.4}, {"member": "boron's hydroxyl (silica, as B(OH)(OSiH3)2), at its H–OB(OSiH3)2: Mo(MeCp)(CO)(NO) + B(OH)(OSiH3)2 → MoH(OB(OSiH3)2)(MeCp)(CO)(NO) (MeCp is methylcyclopentadienyl, C6H7)", "note": "Mo(MeCp)(CO)(NO) is a fragment of the precursor Mo(MeCp)(CO)2(NO), and the cost of making it is left out. Its own record has doubts.", "ωB97M-V": -116.1, "PW6B95-D3(BJ)": -108.6, "PBE0-D3(BJ)": -107.8, "r²SCAN-D4": -125.4}], "agreement": {"margin": 4.0, "all methods": {"on_each_member's_sign": {"agree": 16, "disagree": 0}, "on_each_pair's_order": {"agree": 103, "disagree": 1, "too_close_to_tell": 16}}, "PW6B95-D3(BJ) against ωB97M-V": {"on_each_member's_sign": {"agree": 16, "disagree": 0}, "on_each_pair's_order": {"agree": 107, "disagree": 0, "too_close_to_tell": 13}, "mean_difference": 5.54, "mean_absolute_difference_as_percent_of_the_mean_size": 4.7, "mean_absolute_difference_in_changes_between_members_as_percent_of_their_mean_size": 7.2}, "PBE0-D3(BJ) against ωB97M-V": {"on_each_member's_sign": {"agree": 16, "disagree": 0}, "on_each_pair's_order": {"agree": 106, "disagree": 0, "too_close_to_tell": 14}, "mean_difference": 3.96, "mean_absolute_difference_as_percent_of_the_mean_size": 4.6, "mean_absolute_difference_in_changes_between_members_as_percent_of_their_mean_size": 13.2}, "r²SCAN-D4 against ωB97M-V": {"on_each_member's_sign": {"agree": 16, "disagree": 0}, "on_each_pair's_order": {"agree": 107, "disagree": 0, "too_close_to_tell": 13}, "mean_difference": -6.3, "mean_absolute_difference_as_percent_of_the_mean_size": 6.2, "mean_absolute_difference_in_changes_between_members_as_percent_of_their_mean_size": 12.8}}}, {"quantity": "the enthalpy of the fastest path's highest saddle over the free reactants at 298 K, in kJ/mol", "methods_and_checks": ["Single points in def2-TZVPD in PySCF, on ωB97X-D3(BJ) structures (or in a few cases ωB97X-V's) that the learned potential OrbMol-v2 proposed, with harmonic thermal terms. Each is one reaction of free molecules in the gas, which was listed by rule, and the pair may react faster in another way. Against measurements on small molecules, ωB97M-V missed three of our five marks. Its reaction enthalpies are off by 7 kJ/mol on average (8%) in 27 cases with no transition metal, which passed, and by 20 (24%) in 14 with one, which missed. Its 16 rates of abstraction are off threefold on average, which passed. Its 12 other rates are off twentyfold, and their changes between like cases by 106%, which missed. The worst are its only two of transition metals: Ti(NMe2)4 with NH3 is ten million times too slow, for no known reason, and Fe(CO)4 with H2, which changes spin, 20,000 times too fast. Its 20 activation energies are off by 7 kJ/mol (42%), which missed. In that order CCSD(T), which lacks that Ti case, is off by 6%, 16%, elevenfold, eightfold and 21%. Four more cases have no calculated rate. Nearly all the rates are of silanes and germanes, and none is of Mo, W, Ru, Rh or Ir, nor of an exchange between centres, a silylation, an addition to an oxo or a transfer of O. The second reactant is a small molecule that stands for one site of a surface, and its other groups only cap the bonds that would go on into the solid. It's free in the gas, so it lacks the solid's stiffness, crowding and neighbouring sites, and a cap that bends round and binds can set a value or a trend. Each molecule is taken as a monomer, though some dimerise, as many of Al's do. No site's model was checked against a measurement on a surface. So a small difference between two sites may be chance."]}]}